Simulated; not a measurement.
{"property": "how strain changes a point defect's energies", "host": "hexagonal La2O3", "formula": "La2O3", "defect": "an interstitial H paired with an interstitial O", "symbol": "H_i–O_i", "method": "Plane-wave PAW DFT, in a supercell of 120 sites with one k-point away from Γ, Gaussian smearing of 0.01 eV and no symmetry, at 0 K and without vibrations, dispersion or spin–orbit coupling. Each charge starts from its own lowest site, structure and spin, which a search of many sites, rebonded shapes and random moves had found in r²SCAN and HSE06, without strain and with an older build. HSE06 relaxed the atoms to 0.005 eV/Å without strain, and to 0.01 at each strain of the series. DD-r²SCAN and r²SCAN each moved the atoms again, without strain. Each method has its own lattice and elastic constants, and its cutoff's middle is 510 eV in HSE06, 570 eV in DD-r²SCAN and 570 eV in r²SCAN. DD-r²SCAN is a dielectric-dependent global hybrid on r²SCAN, whose 22.5% of exact exchange is the inverse of r²SCAN's optical permittivity. Each relaxed cell was searched for lower electronic states, with an open shell's net spin held. A strained one starts from the unstrained structure and magnetic order, so another form may come lower under strain. Dipoles come from the stress less the perfect supercell's, averaged over the defect's own symmetry. Charged formation energies have Kumagai and Oba's correction, with r²SCAN's static permittivity and its slope in the strain. Their dipoles take the band edge's own slope, in place of the program's estimated offset.", "known_error": "Against measurements, and as a share of their mean size, HSE06 missed the volumes of 12 dopants in Si, Ge, GaAs and diamond by 20% on average, the pressure shifts of 16 levels in Si, Ge, GaAs and InP by 19%, and the traceless dipoles of 6 defects in Si and diamond by 26%, with every clear sign right. Most of those levels' shifts are largely the band's own. No other host was checked, and so no oxide or nitride.", "definitions": "Strain and stress are positive in tension. The conventional cell's a lies along x and its b in the plane of x and y, and tensors are listed as xx, yy, zz, yz, xz and xy. The elastic dipole is minus the formation energy's slope in the strain, with the atoms' chemical potentials fixed. The relaxation volume is that energy's slope in the pressure, where 1 Å³ is 6.24 meV/GPa. It's the crystal's change of volume at a fixed number of sites. An atom's listed neighbours are only its nearest, and may leave out bonds that are over about a tenth longer. A charged defect's values depend on where its electrons go, and have the Fermi level tied to the valence band's top unless they name the conduction band. Where a strain splits either edge, dipoles and slopes take its mean, while the series takes the highest valence state and the lowest conduction one. In this host two valleys of the valence band's top are nearly level, so its slope is a blend of theirs. Under biaxial strain the crystal is a film on the named plane with a free face, and under uniaxial stress a bar along the named direction with free sides, both by linear elasticity. Slopes are for the printed orientation under each equivalent plane or direction. The series takes at each sign the one that lowers the energy most, as if the defect could turn. Each charge is oriented and turned by itself, so the difference of two charges' printed slopes needn't be a level's. The values hold only for the printed form and its copies under the host's symmetry. Any form on an unlike site or along an unlike bond wasn't strained, though it can lie close in energy and have slopes of the other sign.", "notes": ["At the charge +2: In the search this pair lay above its separated parts at every Fermi level, so it isn't bound, and would last only while they can't move.", "By the search it can also take the charge -3, at which it wasn't strained.", "All the methods share a supercell and k-point that needn't have the host's symmetry. Where an unpaired electron has nearly equal orbitals to choose from, that can pick one or turn the dipole."], "host_crystal": {"space_group": "P-3m1", "a_b_c_Å": {"HSE06": [3.919, 3.919, 6.139], "DD-r²SCAN": [3.923, 3.923, 6.111], "r²SCAN": [3.935, 3.935, 6.127]}, "volume_per_atom_Å3": {"HSE06": 16.33, "DD-r²SCAN": 16.29, "r²SCAN": 16.43}, "bulk_modulus_GPa": {"HSE06": 117, "DD-r²SCAN": 121, "r²SCAN": 116}, "elastic_constants_in_HSE06_GPa": {"C11": 215, "C12": 127, "C13": 83, "C14": 35, "C24": -35, "C33": 138, "C44": 63, "C56": 35, "C66": 44}, "band_gap_eV": {"HSE06": 5.28, "DD-r²SCAN": 6.05, "r²SCAN": 4.23}, "gap_under_pressure_meV_per_GPa": {"HSE06": 5.2, "DD-r²SCAN": 3.0, "r²SCAN": 1.8}, "dipole_to_add_per_unit_charge_for_the_conduction_band_in_HSE06_eV": [3.6, 3.6, -1.3, 0.0, 0.0, 0.0]}, "states": [{"charge": 2, "net_spin_μB": 1, "structure_in_HSE06": {"point_group_within_0.04_Å": "1", "in_words": "One H lies between the sites, with 1 O at 0.97 Å. One O lies between the sites, with 1 O at 1.31 Å and 3 La at 2.56 to 2.61 Å. The host's other largest moves are O by 0.59 Å and La by 0.32 Å. The largest moments, in μB, are 0.41 on O and 0.40 on O.", "nearest_atoms_Å": ["O 1.34 -0.30 -0.39", "H -1.34 0.30 0.39", "O -1.97 -0.01 -0.27", "O 2.48 0.22 -0.04", "La 0.00 -1.40 1.49", "La -0.07 1.23 -1.91", "La 1.95 -2.40 -1.83"]}, "Bader_charges_and_volumes_in_HSE06": "H +0.52 e and 1.7 Å³; O -0.46 e and 10.5 Å³; the perfect host's La +2.13 e and 18.6 Å³; the perfect host's O -1.42 e and 14.8 Å³", "elastic_dipole_eV": {"HSE06": [16.6, 19.0, 16.6, -2.2, -0.5, -1.5], "DD-r²SCAN": [16.8, 19.1, 16.9, -2.1, -0.5, -1.5], "r²SCAN": [14.8, 17.1, 16.8, -1.9, -0.6, -1.8]}, "relaxation_volume_Å3": {"HSE06": 23.4, "DD-r²SCAN": 22.9, "r²SCAN": 22.8}, "relaxation_volume_with_the_Fermi_level_at_the_conduction_band_Å3": {"HSE06": 25.0, "DD-r²SCAN": 23.9, "r²SCAN": 23.4}, "slopes_of_the_formation_energy": {"meV_per_%_of_biaxial_strain": {"(0 0 1)": {"HSE06": -156, "DD-r²SCAN": -147, "r²SCAN": -105}}, "meV_per_%_of_strain_under_uniaxial_stress": {"[1 0 0]": {"HSE06": -27, "DD-r²SCAN": -27, "r²SCAN": -17}, "[1 1 0]": {"HSE06": -8, "DD-r²SCAN": -11, "r²SCAN": -1}, "[0 1 0]": {"HSE06": -44, "DD-r²SCAN": -47, "r²SCAN": -42}}}}, {"charge": 1, "net_spin_μB": 0, "structure_in_HSE06": {"point_group_within_0.1_Å": "1", "in_words": "One H lies between the sites, with 1 O at 0.97 Å. One O has 1 O at 1.43 Å and 3 La at 2.46 to 2.58 Å, and lies 0.69 Å from a site of O, which in the perfect crystal has 6 neighbours at a mean 2.73 Å. One O has 1 O at 1.43 Å and 3 La at 2.45 to 2.56 Å, and lies 0.75 Å from a site of O, which in the perfect crystal has 6 neighbours at a mean 2.73 Å.", "nearest_atoms_Å": ["O 1.67 -0.39 -0.58", "O 0.56 0.17 0.13", "H -2.23 0.22 0.45", "O -2.79 -0.11 -0.27", "La -0.76 -1.42 1.45", "La 1.06 2.24 1.35", "La 1.19 -2.44 -1.85", "La 3.22 1.07 -1.84", "La -0.79 1.08 -1.84", "La 3.18 -1.24 1.32"]}, "Bader_charges_and_volumes_in_HSE06": "H +0.52 e and 1.8 Å³; O -0.78 e and 11.3 Å³; O -0.77 e and 11.2 Å³", "elastic_dipole_eV": {"HSE06": [15.1, 18.0, 14.1, 0.9, -5.1, -3.0], "DD-r²SCAN": [15.2, 18.3, 14.2, 1.0, -5.3, -2.8], "r²SCAN": [14.2, 17.6, 14.3, 0.9, -5.0, -2.4]}, "relaxation_volume_Å3": {"HSE06": 20.6, "DD-r²SCAN": 20.1, "r²SCAN": 20.5}, "relaxation_volume_with_the_Fermi_level_at_the_conduction_band_Å3": {"HSE06": 21.5, "DD-r²SCAN": 20.6, "r²SCAN": 20.8}, "slopes_of_the_formation_energy": {"meV_per_%_of_biaxial_strain": {"(0 0 1)": {"HSE06": -161, "DD-r²SCAN": -156, "r²SCAN": -137}}, "meV_per_%_of_strain_under_uniaxial_stress": {"[1 0 0]": {"HSE06": 6, "DD-r²SCAN": 4, "r²SCAN": 8}, "[1 1 0]": {"HSE06": -42, "DD-r²SCAN": -44, "r²SCAN": -44}, "[0 1 0]": {"HSE06": -46, "DD-r²SCAN": -49, "r²SCAN": -42}}}}, {"charge": -1, "net_spin_μB": 0, "structure_in_HSE06": {"point_group_within_0.1_Å": "2/m", "in_words": "One H has 2 O at 1.13 to 1.19 Å, and lies on a site of O, which in the perfect crystal has 6 neighbours at a mean 2.73 Å. One O lies between the sites, with 1 H at 1.13 Å, 3 La at 2.29 to 2.37 Å, 1 O at 2.32 Å and 1 O at 2.54 Å. One O lies between the sites, with 1 H at 1.19 Å, 3 La at 2.28 to 2.36 Å, 1 O at 2.32 Å and 1 O at 2.54 Å. The host's other largest moves are O by 0.34 Å and O by 0.33 Å.", "nearest_atoms_Å": ["O 0.00 1.11 -0.28", "O 0.00 -1.14 0.29", "H 0.00 0.02 0.00", "La 0.00 -2.40 -1.60", "La 0.00 2.40 1.61", "La 1.94 -1.21 1.62", "La -1.94 -1.21 1.63", "La -1.95 1.20 -1.63", "La 1.95 1.20 -1.63", "O 0.00 -2.42 2.48", "O 0.00 2.41 -2.47"]}, "Bader_charges_and_volumes_in_HSE06": "H +0.63 e and 1.0 Å³; O -1.40 e and 12.8 Å³; O -1.40 e and 12.8 Å³", "elastic_dipole_eV": {"HSE06": [11.7, 23.7, 19.0, -5.3, 0.0, 0.0], "DD-r²SCAN": [11.9, 24.2, 19.2, -5.0, 0.0, 0.0], "r²SCAN": [12.2, 23.8, 18.1, -4.8, 0.0, 0.0]}, "relaxation_volume_Å3": {"HSE06": 25.3, "DD-r²SCAN": 25.0, "r²SCAN": 24.9}, "relaxation_volume_with_the_Fermi_level_at_the_conduction_band_Å3": {"HSE06": 24.5, "DD-r²SCAN": 24.5, "r²SCAN": 24.6}, "slopes_of_the_formation_energy": {"meV_per_%_of_biaxial_strain": {"(0 0 1)": {"HSE06": -126, "DD-r²SCAN": -118, "r²SCAN": -129}}, "meV_per_%_of_strain_under_uniaxial_stress": {"[1 0 0]": {"HSE06": 29, "DD-r²SCAN": 37, "r²SCAN": 31}, "[1 1 0], [0 1 0]": {"HSE06": -46, "DD-r²SCAN": -52, "r²SCAN": -52}}}}], "levels": [{"transition": "(+2/+1)", "notes": ["In r²SCAN it lies outside the gap."], "above_the_valence_band_eV": {"HSE06": 0.44, "DD-r²SCAN": 0.83, "r²SCAN": -0.12}, "growth_of_its_distance_from_the_valence_band_meV_per_GPa": {"HSE06": -17, "DD-r²SCAN": -18, "r²SCAN": -14}, "growth_of_its_distance_from_the_conduction_band_meV_per_GPa": {"HSE06": 22, "DD-r²SCAN": 21, "r²SCAN": 16}}, {"transition": "(+1/-1)", "above_the_valence_band_eV": {"HSE06": 1.83, "DD-r²SCAN": 2.25, "r²SCAN": 1.07}, "growth_of_its_distance_from_the_valence_band_meV_per_GPa": {"HSE06": 15, "DD-r²SCAN": 15, "r²SCAN": 14}, "growth_of_its_distance_from_the_conduction_band_meV_per_GPa": {"HSE06": -9, "DD-r²SCAN": -12, "r²SCAN": -12}}], "agreement_of_the_methods": "Each of the defect's volumes and slopes has 3 methods. Of the 20 that aren't close to zero, they agree on every sign, and their range is a median 11% of the largest size. They agree on the order of the charges' volumes.", "series_in_HSE06": {"hydrostatic_pressure": {"volume_change_%": [-1.5, 0.0, 1.5], "pressure_GPa": [1.81, 0.0, -1.7], "band_gap_eV": [5.284, 5.28, 5.272], "charge_+2": {"change_in_formation_energy_meV": [262, 0, -256], "the_same_at_the_conduction_band_meV": [271, 0, -272], "mean_distance_from_H_to_its_1_nearest_O_Å": [0.971, 0.97, 0.969], "mean_distance_from_O_to_its_1_nearest_O_Å": [1.306, 1.307, 1.308]}, "charge_+1": {"change_in_formation_energy_meV": [230, 0, -224], "the_same_at_the_conduction_band_meV": [234, 0, -232], "mean_distance_from_H_to_its_1_nearest_O_Å": [0.968, 0.968, 0.967], "mean_distance_from_O_to_its_1_nearest_O_Å": [1.426, 1.43, 1.434]}, "charge_-1": {"change_in_formation_energy_meV": [281, 0, -273], "mean_distance_from_H_to_its_2_nearest_O_Å": [1.154, 1.159, 1.167], "mean_distance_from_O_to_its_1_nearest_H_Å": [1.155, 1.159, 1.167]}, "(+2/+1)_above_the_valence_band_eV": [0.406, 0.439, 0.471], "(+1/-1)_above_the_valence_band_eV": [1.86, 1.835, 1.81]}, "biaxial_strain_on_(0 0 1)": {"strain_%": [-2.0, -1.0, 0.0, 1.0, 2.0], "stress_GPa": [-5.24, -2.52, 0.0, 2.3, 4.39], "volume_change_per_unit_strain": 0.79, "band_gap_eV": [5.377, 5.353, 5.28, 5.163, 5.05], "rise_of_the_valence_top_beyond_its_mean_slope_meV": [62, 15, 0, 29, 56], "charge_+2": {"change_in_formation_energy_meV": [414, 180, 0, -102, -226], "the_same_at_the_conduction_band_meV": [609, 327, 0, -336, -685], "mean_distance_from_H_to_its_1_nearest_O_Å": [0.969, 0.97, 0.97, 0.971, 0.971], "mean_distance_from_O_to_its_1_nearest_O_Å": [1.308, 1.308, 1.307, 1.307, 1.306]}, "charge_+1": {"change_in_formation_energy_meV": [366, 172, 0, -138, -288], "the_same_at_the_conduction_band_meV": [463, 245, 0, -255, -517], "mean_distance_from_H_to_its_1_nearest_O_Å": [0.965, 0.967, 0.968, 0.969, 0.97], "mean_distance_from_O_to_its_1_nearest_O_Å": [1.428, 1.429, 1.43, 1.432, 1.434]}, "charge_-1": {"change_in_formation_energy_meV": [174, 106, 0, -157, -320], "mean_distance_from_H_to_its_2_nearest_O_Å": [1.159, 1.159, 1.159, 1.16, 1.162], "mean_distance_from_O_to_its_1_nearest_H_Å": [1.159, 1.159, 1.159, 1.159, 1.163]}, "(+2/+1)_above_the_valence_band_eV": [0.39, 0.43, 0.439, 0.403, 0.377], "(+1/-1)_above_the_valence_band_eV": [1.739, 1.802, 1.835, 1.825, 1.819]}, "uniaxial_stress_along_[1 0 0]_unless_another_is_named": {"strain_%": [-1.0, 0.0, 1.0], "stress_GPa": [-0.83, 0.0, 0.81], "volume_change_per_unit_strain": 0.13, "band_gap_eV": [5.257, 5.28, 5.249], "rise_of_the_valence_top_beyond_its_mean_slope_meV": [35, 0, 14], "charge_+2": {"direction": ["[1 1 0]", null, "[0 1 0]"], "change_in_formation_energy_meV": [76, 0, -14], "the_same_at_the_conduction_band_meV": [30, 0, -75], "mean_distance_from_H_to_its_1_nearest_O_Å": [0.97, 0.97, 0.971], "mean_distance_from_O_to_its_1_nearest_O_Å": [1.308, 1.307, 1.307]}, "charge_+1": {"direction": ["[1 0 0]", null, "[0 1 0]"], "change_in_formation_energy_meV": [31, 0, -33], "the_same_at_the_conduction_band_meV": [9, 0, -64], "mean_distance_from_H_to_its_1_nearest_O_Å": [0.968, 0.968, 0.969], "mean_distance_from_O_to_its_1_nearest_O_Å": [1.43, 1.43, 1.431]}, "charge_-1": {"direction": ["[1 0 0]", null, "[1 1 0]"], "change_in_formation_energy_meV": [-66, 0, -66], "mean_distance_from_H_to_its_2_nearest_O_Å": [1.16, 1.159, 1.159], "mean_distance_from_O_to_its_1_nearest_H_Å": [1.159, 1.159, 1.159]}, "(+2/+1)_above_the_valence_band_eV": [0.395, 0.439, 0.42], "(+1/-1)_above_the_valence_band_eV": [1.786, 1.835, 1.818]}}, "run_times": ["HSE06 relaxation and search for lower states of the perfect supercell, in the DFT code (120 atoms): 48 s on one H200.", "HSE06 relaxation and search for lower states, in the DFT code, 3 runs (122 atoms): 34 to 43 s each on one H200.", "HSE06 relaxations and searches for lower states under strain of the perfect supercell, in the DFT code, 5 runs (120 atoms): 47 to 87 s each on one H200.", "HSE06 relaxations and searches for lower states under strain, in the DFT code, 3 runs (122 atoms): 190 to 254 s each on one H200.", "DD-r²SCAN relaxation and search for lower states of the perfect supercell, in the DFT code (120 atoms): 39 s on one H200.", "DD-r²SCAN relaxation and search for lower states, in the DFT code, 3 runs (122 atoms): 40 to 72 s each on one H200.", "r²SCAN relaxation and search for lower states of the perfect supercell, in the DFT code (120 atoms): 177 s on 8 vCPUs (AMD EPYC).", "r²SCAN relaxation and search for lower states, in the DFT code, 3 runs (122 atoms): 279 to 533 s each on 8 vCPUs (AMD EPYC)."]}